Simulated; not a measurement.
{"formula": "TiAt2Br", "space_group": "Amm2", "property": "band gap", "method": {"name": "HSE06, without phonons or spin–orbit coupling, but for the values that name the coupling", "program": "dft", "known_error": "We have no test on such crystals, and in our tests on other compounds of early transition metals HSE06 was usually wider than the measured gap, mostly an edge of absorption, by 0.4 to 1.0 eV."}, "notes": ["HSE06's band edges were sought on its k-mesh, at points where the ground state's bands lie at or near their edges, and where its own levels pointed to a narrower gap. So a place that symmetry doesn't fix is usually taken from those bands, and is only rough.", "The change that spin–orbit coupling makes to the gap is from HSE06 made self-consistent with it.", "Coordinates of k are in the reciprocal axes of the conventional cell.", "The remaining notes are on the crystal's structure and ground state.", "Nearly all the compounds of At from which the hull is built are copies of like elements' compounds, so a missing competing phase is likelier than usual.", "Spin–orbit coupling, left out unless a result names it, is strong in At. In our r²SCAN tests it raised four astatides' formation energies by 0.2 eV per At atom, lowered KAtF₄'s by as much, and narrowed the astatides' gaps by up to 0.9 eV."], "structure": {"cell": {"a": 6.387, "b": 12.259, "c": 7.268}, "sites": [["Ti", "4c", 0.2828, 0, 0], ["At", "2a", 0, 0, 0.3204], ["At", "2b", 0.5, 0, 0.6623], ["At", "4d", 0, 0.1652, 0.8516], ["Br", "4e", 0.5, 0.149, 0.1496]], "relaxed_in": "r²SCAN+rVV10", "starting_structure": "a guess, made by putting other elements into another crystal's structure, with its cell estimated from like compounds, by learned potentials and a fit to DFT's volumes"}, "values": {"band_gap_eV": 1.46, "gap_type": "indirect", "valence_top_at": "near k = (0.5, 0, 0.59)", "conduction_bottom_at": "zone-boundary point k = (0, 0.5, 0.5)", "least_direct_gap_eV": 1.5, "least_direct_gap_at": "zone-boundary point k = (0.5, 0.5, 0.5)", "band_gap_with_spin_orbit_eV": 1.21, "least_direct_gap_with_spin_orbit_eV": 1.43}, "ground_state": {"method": "r²SCAN+rVV10", "program": "dft", "energy_above_hull_meV_per_atom": 23, "band_gap_eV": 0.46, "band_gap_with_spin_orbit_eV": 0.42, "magnetic_order": "none"}, "notes_on_the_results": {"notes": ["The coupling changes the ground state's gap by at most a third, and on average narrows its direct gaps by under a third of the least one, so the bands are taken not to be inverted by it."]}, "run_times": {"this_property": ["HSE06 single point with band energies, 3 runs (8 atoms): from 31 s (3×3×3 k-mesh, bands at 9 k-points) to 63 s (64 k-points, bands at 4 k-points) on 16 vCPUs (Intel Xeon), summing to 2.2 min.", "HSE06+SOC single point with band energies (8 atoms, 36 k-points, bands at 5 k-points): 6.5 min on 32 vCPUs (Intel Xeon).", "Together these used 4.1 vCPU-hours."]}}